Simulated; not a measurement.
{"material": "amorphous Si₅₅Y₂₃Sr₂₂ oxynitride with 35% N", "family": "silicate, aluminate and oxynitride glasses", "design": {"Al": 0, "Mg": 0, "Sr": 22, "La": 0, "Y": 23, "Sc": 0, "Ta": 0, "Ti": 0, "nitrogen": 35}, "nominal_atomic_percent": {"Si": 22.75, "Y": 9.52, "Sr": 9.1, "O": 38.11, "N": 20.52}, "method": "One small cell of this glass, which a learned potential quenched from the melt. r²SCAN in the DFT code relaxed the atoms without spin, in a cell whose volume the potential had set, and HSE06 was run on the result. A gap lies between a cell's highest filled and lowest empty levels at Γ, so tail and defect states count. The formation energy is from the elements' crystals and O₂ and N₂ molecules, with no correction. The quench is many orders of magnitude faster than any real melt's, and the glass has no hydrogen or pores, so a deposited film may be denser or lighter. This composition may crystallise, unmix or lose nitrogen when it is really melted.", "check_against_measurements": "None of these values has been checked against measurements.", "atoms_in_the_cell": {"N": 17, "O": 31, "Si": 19, "Sr": 8, "Y": 7}, "shows_crystalline_order": false, "formation_energy_ev_per_atom": -2.536, "r2scan_gap_ev": 3.363, "hse06_gap_ev": 4.195, "relaxation": {"converged": true, "steps": 7, "energy_change_ev": -0.139, "largest_force_left_ev_per_angstrom": 0.041}, "structure_from_the_learned_potential": {"cubic_cell_side_angstrom": 10.47, "positions_angstrom": {"N": [[9.515, 9.837, 5.231], [9.647, 8.733, 7.674], [9.922, 7.538, 3.907], [10.114, 4.621, 4.852], [8.274, 2.247, 0.944], [8.004, 7.297, 5.899], [3.167, 6.922, 7.191], [10.211, 6.034, 7.502], [1.927, 6.01, 9.563], [0.591, 1.735, 4.755], [6.912, 0.443, 2.542], [5.333, 2.377, 1.286], [6.576, 2.465, 9.112], [8.515, 2.427, 3.816], [0.624, 3.322, 7.147], [9.763, 0.296, 2.578], [8.346, 0.92, 7.375]], "O": [[5.609, 2.244, 4.237], [5.464, 6.693, 4.428], [4.302, 4.723, 8.452], [3.643, 9.403, 8.268], [4.149, 6.966, 9.921], [8.18, 8.652, 1.378], [1.384, 9.698, 3.666], [5.74, 1.235, 6.952], [2.182, 8.451, 0.632], [6.661, 10.165, 9.166], [2.45, 0.922, 10.118], [0.585, 0.54, 7.213], [7.808, 6.856, 8.574], [6.119, 5.321, 6.448], [4.188, 0.524, 3.07], [2.394, 6.46, 4.214], [0.186, 3.173, 2.452], [10.075, 4.511, 9.765], [0.584, 5.708, 2.463], [5.634, 8.499, 1.837], [10.173, 10.001, 10.25], [5.619, 8.012, 6.802], [2.812, 1.95, 6.419], [8.429, 3.991, 7.023], [3.55, 9.183, 5.686], [8.427, 5.558, 2.826], [6.968, 4.473, 0.319], [7.34, 8.675, 3.863], [10.07, 7.138, 10.21], [2.821, 4.068, 3.237], [3.074, 6.236, 1.731]], "Si": [[9.805, 5.892, 3.649], [0.091, 0.171, 4.054], [3.411, 6.077, 8.613], [7.002, 9.22, 2.365], [10.111, 3.016, 3.984], [5.528, 1.483, 2.719], [8.89, 7.195, 7.376], [1.162, 1.968, 6.373], [2.71, 6.945, 0.293], [4.031, 8.375, 7.051], [0.215, 5.944, 9.261], [6.296, 6.834, 5.823], [8.691, 8.352, 4.704], [2.17, 5.493, 2.949], [6.728, 2.762, 0.356], [6.842, 1.011, 8.218], [9.988, 4.479, 6.651], [9.493, 10.241, 6.891], [8.434, 1.355, 2.423]], "Sr": [[3.858, 2.371, 8.748], [3.651, 8.427, 3.351], [1.232, 7.896, 5.759], [2.282, 1.924, 2.053], [6.026, 5.972, 2.14], [3.777, 4.867, 5.565], [4.656, 9.855, 0.035], [9.84, 2.103, 9.175]], "Y": [[7.382, 2.497, 5.679], [4.26, 0.772, 5.381], [6.764, 4.81, 8.485], [8.406, 8.81, 9.677], [9.186, 4.306, 1.232], [1.509, 9.756, 9.181], [10.462, 8.766, 1.735]]}}, "structure_relaxed_by_dft": {"cubic_cell_side_angstrom": 10.47, "positions_angstrom": {"N": [[9.547, 9.801, 5.227], [9.628, 8.721, 7.687], [9.922, 7.519, 3.904], [10.127, 4.589, 4.85], [8.268, 2.244, 0.954], [8.013, 7.275, 5.892], [3.195, 6.924, 7.177], [10.211, 6.024, 7.497], [1.926, 6.021, 9.547], [0.612, 1.713, 4.747], [6.915, 0.448, 2.544], [5.319, 2.308, 1.249], [6.601, 2.464, 9.099], [8.527, 2.41, 3.829], [0.586, 3.287, 7.17], [9.769, 0.292, 2.575], [8.328, 0.91, 7.335]], "O": [[5.606, 2.235, 4.226], [5.458, 6.725, 4.436], [4.294, 4.736, 8.463], [3.664, 9.41, 8.267], [4.14, 6.976, 9.913], [8.183, 8.641, 1.396], [1.386, 9.678, 3.643], [5.726, 1.232, 6.956], [2.186, 8.464, 0.608], [6.666, 10.167, 9.169], [2.487, 0.946, 10.13], [0.564, 0.515, 7.225], [7.806, 6.836, 8.561], [6.095, 5.361, 6.468], [4.177, 0.523, 3.071], [2.389, 6.5, 4.213], [0.192, 3.154, 2.455], [10.11, 4.487, 9.759], [0.57, 5.686, 2.473], [5.636, 8.527, 1.86], [10.164, 10.016, 10.243], [5.636, 8.047, 6.795], [2.781, 1.872, 6.501], [8.423, 4.008, 7.02], [3.561, 9.188, 5.676], [8.429, 5.516, 2.846], [6.959, 4.461, 0.33], [7.349, 8.676, 3.867], [10.064, 7.117, 10.204], [2.803, 4.098, 3.248], [3.048, 6.254, 1.73]], "Si": [[9.798, 5.872, 3.66], [0.099, 0.155, 4.049], [3.414, 6.095, 8.609], [7.017, 9.231, 2.377], [10.125, 3.003, 3.982], [5.516, 1.466, 2.712], [8.892, 7.192, 7.372], [1.139, 1.94, 6.387], [2.708, 6.951, 0.29], [4.046, 8.384, 7.046], [0.207, 5.932, 9.254], [6.3, 6.859, 5.829], [8.695, 8.334, 4.702], [2.151, 5.519, 2.957], [6.723, 2.756, 0.355], [6.841, 0.999, 8.202], [9.987, 4.475, 6.642], [9.483, 10.22, 6.884], [8.434, 1.352, 2.427]], "Sr": [[3.871, 2.397, 8.777], [3.659, 8.453, 3.348], [1.217, 7.928, 5.748], [2.285, 1.953, 2.044], [6.118, 6.013, 2.177], [3.787, 4.952, 5.534], [4.659, 9.863, 0.027], [9.734, 2.112, 9.147]], "Y": [[7.387, 2.518, 5.659], [4.251, 0.782, 5.399], [6.765, 4.816, 8.487], [8.413, 8.801, 9.679], [9.206, 4.303, 1.227], [1.519, 9.794, 9.185], [10.462, 8.777, 1.732]]}}, "run_times": ["a learned potential's quench at 7 K/ps in LAMMPS, 4 melts to a run, 4 runs (399 to 401 atoms): 4,186 to 4,285 s each on 4 vCPUs (AMD EPYC).", "a learned potential's quench of 6 small cells in LAMMPS (80 atoms): 208 s on 4 vCPUs (AMD EPYC).", "r²SCAN relaxation, 6 runs (77 to 82 atoms): 27 to 45 s each on 16 vCPUs (AMD EPYC, Intel Xeon).", "r²SCAN single point, 6 runs (77 to 82 atoms): 6 to 14 s each on 16 vCPUs (AMD EPYC, Intel Xeon).", "HSE06 single point, 6 runs (77 to 82 atoms): 18 to 24 s each on 16 vCPUs (AMD EPYC, Intel Xeon)."]}